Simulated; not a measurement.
{"series": "Local modes of Ge_La–N_O in hexagonal La₂O₃, by charge", "what_changes": "the charge", "about": "These values are gathered from the members' own records, and the series may have further members that aren't given here. A pair of members is compared in the methods that have both. The methods disagree on it if two put it in opposite orders, each by more than any stated margin, and it's otherwise too close to tell if one is within that margin. Signs are counted likewise. A percentage is null where the mean size is within the margin. Agreement between methods doesn't show that they're right.", "quantities": [{"quantity": "the harmonic wavenumber of the highest local vibrational mode of the defect's light atoms and their neighbours, in cm⁻¹", "methods_and_checks": ["Plane-wave PAW DFT in VASP, by finite displacements, in cells of 64 to 224 sites. Each method relaxes the defect itself, on one fixed lattice. A mode counts as local only outside the host's phonon bands, so a defect with none may still vibrate faster than one whose mode lies in a gap between them. Another method's value is for the mode that is highest in r²SCAN, though it may not be that method's own highest. It's r²SCAN's value times their ratio, which may be from a smaller cell or fewer k-points. A small v is a vacancy. For modes of heavier atoms, r²SCAN passed a check against 45 measured lines in semiconductors, with none in an oxide. It found no mode for one. Its harmonic values of the rest were 2.0% off on average and 9% at worst, and its changes between defects in one host were 8% off, with the right sign in 269 of the 270 that were over 3%. HSE06 was about 2% off, and PBEsol and RPBE 3 to 4% too low."], "members": [{"member": "0", "note": "In r²SCAN it lies 39% above the host's phonon bands. The light atom with the largest share is N (86%), which is nearest to Ge at 1.79 Å and La at 2.47 Å.", "r²SCAN": 767.0, "HSE06": 776.0, "PBEsol": 740.0, "RPBE": 740.0}, {"member": "+2", "note": "In r²SCAN it lies 44% above the host's phonon bands. The light atom with the largest share is N (64%), which is nearest to O at 1.51 Å and Ge at 1.85 Å.", "r²SCAN": 793.0, "HSE06": 857.0, "PBEsol": 802.0, "RPBE": 769.0}], "agreement": {"margin": 10.0, "all methods": {"on_each_member's_sign": {"agree": 2, "disagree": 0}, "on_each_pair's_order": {"agree": 1, "disagree": 0}}, "HSE06 against r²SCAN": {"on_each_member's_sign": {"agree": 2, "disagree": 0}, "on_each_pair's_order": {"agree": 1, "disagree": 0}, "mean_difference": 36.5, "mean_absolute_difference_as_percent_of_the_mean_size": 4.7, "mean_absolute_difference_in_changes_between_members_as_percent_of_their_mean_size": 211.5}, "PBEsol against r²SCAN": {"on_each_member's_sign": {"agree": 2, "disagree": 0}, "on_each_pair's_order": {"agree": 1, "disagree": 0}, "mean_difference": -9.0, "mean_absolute_difference_as_percent_of_the_mean_size": 2.3, "mean_absolute_difference_in_changes_between_members_as_percent_of_their_mean_size": 138.5}, "RPBE against r²SCAN": {"on_each_member's_sign": {"agree": 2, "disagree": 0}, "on_each_pair's_order": {"agree": 1, "disagree": 0}, "mean_difference": -25.5, "mean_absolute_difference_as_percent_of_the_mean_size": 3.3, "mean_absolute_difference_in_changes_between_members_as_percent_of_their_mean_size": 11.5}}}]}